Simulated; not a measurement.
{"series": "Ir clusters on bare ZrN(100)", "what_changes": "the number of atoms", "about": "These values are gathered from the members' own records, and the series may have further members that aren't given here. A pair of members is compared in the methods that have both. The methods disagree on it if two put it in opposite orders, each by more than any stated margin, and it's otherwise too close to tell if one is within that margin. Signs are counted likewise. A percentage is null where the mean size is within the margin. Agreement between methods doesn't show that they're right.", "quantities": [{"quantity": "heaped less flat, for the whole cluster (positive if flat is lower), in eV", "methods_and_checks": ["Slab DFT in our DFT code, on the lowest flat and heaped clusters that a search with learned potentials and DFT found. Each semilocal method relaxed those, and any hybrid's or VASP's values are single points. A positive binding is a gain. One that breaks or much stretches a bond of the slab counts as reacted, and is used only where no other was found, or where most clusters react. A cluster is heaped if an atom sits on top of others, or stands over 1.2 Å above one and clearly further from the slab, so an upright one counts. Any other is called flat, and can be tilted, puckered or even three-dimensional. Either may be a saddle. This method missed our own marks against measurements. In r²SCAN+rVV10, dimers' binding on metals had a median error of 47% (0.09 eV; always guessing the measured median gives 34%), too strong in 6 of 14, with the right sign in 10 of 11 changes over 0.1 eV. Lone atoms' binding, nearly all on metals, had a median error of 26% (0.53 eV; always guessing the measured median gives 15%), too strong in 21 of 26, with the right sign in 48 of 62 changes over 0.1 eV. Whether the flat cluster of six is the lower gave the observed wetting in 50 of 59 pairs, and wrongly said 'wets' in 9 and 'does not wet' in 0, while guessing that metals alone are wetted gets 50. No nitride, silica or passivated face was among these. The search can miss a form's lowest cluster, and the slab, its mesh or a sheet's cell can be too small. A search of twice the effort from another seed, on 25 random pairs whose surface mostly stays intact, ended over 0.1 eV lower for 8 of 129 structures and as much higher for 1 (by at most 1.2 eV, or 11% of that one's binding against free atoms). It found 6 forms that the first hadn't, and missed 3. With a denser mesh (and a metal one layer thicker) or a wider sheet, the binding per atom of 12 clusters of four against free atoms moved by at most 0.09 eV (2%). Heaped less flat moved by at most 0.11 eV (10% of its mean size), but for one case whose new search missed the lowest heap, by 2.0 eV."], "members": [{"member": "2 atoms", "note": "Its own record lists doubts.", "r²SCAN+rVV10": 1.71, "RPBE": 1.15, "PBEsol": 2.0}, {"member": "3 atoms", "note": "Its own record lists doubts.", "r²SCAN+rVV10": -0.22, "RPBE": -0.58, "PBEsol": -0.07}, {"member": "4 atoms", "note": "Its own record lists doubts.", "r²SCAN+rVV10": -1.1, "RPBE": -1.17, "PBEsol": -0.94}, {"member": "5 atoms", "note": "Its flat form's atoms differ in height by 1.0 Å, so that form isn't a level layer. Its own record lists doubts.", "r²SCAN+rVV10": -1.41, "RPBE": -1.3, "PBEsol": -1.75}, {"member": "6 atoms", "note": "Its flat form's atoms differ in height by 1.0 Å, so that form isn't a level layer. Its own record lists doubts.", "r²SCAN+rVV10": -1.02, "RPBE": -1.18, "PBEsol": -1.49}], "agreement": {"margin": 0.05, "all methods": {"on_each_member's_sign": {"agree": 5, "disagree": 0}, "on_each_pair's_order": {"agree": 9, "disagree": 1}}, "RPBE against r²SCAN+rVV10": {"on_each_member's_sign": {"agree": 5, "disagree": 0}, "on_each_pair's_order": {"agree": 9, "disagree": 0, "too_close_to_tell": 1}, "mean_difference": -0.208, "mean_absolute_difference_as_percent_of_the_mean_size": 23.1, "mean_absolute_difference_in_changes_between_members_as_percent_of_their_mean_size": 22.9}, "PBEsol against r²SCAN+rVV10": {"on_each_member's_sign": {"agree": 5, "disagree": 0}, "on_each_pair's_order": {"agree": 9, "disagree": 1}, "mean_difference": -0.042, "mean_absolute_difference_as_percent_of_the_mean_size": 25.8, "mean_absolute_difference_in_changes_between_members_as_percent_of_their_mean_size": 28.4}}}, {"quantity": "binding of the last atom, against a lone adatom, in eV", "methods_and_checks": ["Slab DFT in our DFT code, on the lowest flat and heaped clusters that a search with learned potentials and DFT found. Each semilocal method relaxed those, and any hybrid's or VASP's values are single points. A positive binding is a gain. One that breaks or much stretches a bond of the slab counts as reacted, and is used only where no other was found, or where most clusters react. A cluster is heaped if an atom sits on top of others, or stands over 1.2 Å above one and clearly further from the slab, so an upright one counts. Any other is called flat, and can be tilted, puckered or even three-dimensional. Either may be a saddle. This method missed our own marks against measurements. In r²SCAN+rVV10, dimers' binding on metals had a median error of 47% (0.09 eV; always guessing the measured median gives 34%), too strong in 6 of 14, with the right sign in 10 of 11 changes over 0.1 eV. Lone atoms' binding, nearly all on metals, had a median error of 26% (0.53 eV; always guessing the measured median gives 15%), too strong in 21 of 26, with the right sign in 48 of 62 changes over 0.1 eV. Whether the flat cluster of six is the lower gave the observed wetting in 50 of 59 pairs, and wrongly said 'wets' in 9 and 'does not wet' in 0, while guessing that metals alone are wetted gets 50. No nitride, silica or passivated face was among these. The search can miss a form's lowest cluster, and the slab, its mesh or a sheet's cell can be too small. A search of twice the effort from another seed, on 25 random pairs whose surface mostly stays intact, ended over 0.1 eV lower for 8 of 129 structures and as much higher for 1 (by at most 1.2 eV, or 11% of that one's binding against free atoms). It found 6 forms that the first hadn't, and missed 3. With a denser mesh (and a metal one layer thicker) or a wider sheet, the binding per atom of 12 clusters of four against free atoms moved by at most 0.09 eV (2%). Heaped less flat moved by at most 0.11 eV (10% of its mean size), but for one case whose new search missed the lowest heap, by 2.0 eV."], "members": [{"member": "2 atoms", "note": "Its own record lists doubts.", "r²SCAN+rVV10": 0.58, "RPBE": 0.57, "PBEsol": 0.95}, {"member": "3 atoms", "note": "Its own record lists doubts.", "r²SCAN+rVV10": 0.78, "RPBE": 1.12, "PBEsol": 0.91}, {"member": "4 atoms", "note": "Its own record lists doubts.", "r²SCAN+rVV10": 1.35, "RPBE": 1.08, "PBEsol": 1.55}, {"member": "5 atoms", "note": "Its flat form's atoms differ in height by 1.0 Å, so that form isn't a level layer. Its own record lists doubts.", "r²SCAN+rVV10": 0.87, "RPBE": 0.72, "PBEsol": 1.23}, {"member": "6 atoms", "note": "Its flat form's atoms differ in height by 1.0 Å, so that form isn't a level layer. Its own record lists doubts.", "r²SCAN+rVV10": 0.48, "RPBE": 0.66, "PBEsol": 0.62}], "agreement": {"margin": 0.05, "all methods": {"on_each_member's_sign": {"agree": 5, "disagree": 0}, "on_each_pair's_order": {"agree": 6, "disagree": 2, "too_close_to_tell": 2}}, "RPBE against r²SCAN+rVV10": {"on_each_member's_sign": {"agree": 5, "disagree": 0}, "on_each_pair's_order": {"agree": 7, "disagree": 2, "too_close_to_tell": 1}, "mean_difference": 0.018, "mean_absolute_difference_as_percent_of_the_mean_size": 23.4, "mean_absolute_difference_in_changes_between_members_as_percent_of_their_mean_size": 76.4}, "PBEsol against r²SCAN+rVV10": {"on_each_member's_sign": {"agree": 5, "disagree": 0}, "on_each_pair's_order": {"agree": 9, "disagree": 0, "too_close_to_tell": 1}, "mean_difference": 0.24, "mean_absolute_difference_as_percent_of_the_mean_size": 29.6, "mean_absolute_difference_in_changes_between_members_as_percent_of_their_mean_size": 34.5}}}, {"quantity": "energy per atom over the bulk metal, in eV", "methods_and_checks": ["Slab DFT in our DFT code, on the lowest flat and heaped clusters that a search with learned potentials and DFT found. Each semilocal method relaxed those, and any hybrid's or VASP's values are single points. A positive binding is a gain. One that breaks or much stretches a bond of the slab counts as reacted, and is used only where no other was found, or where most clusters react. A cluster is heaped if an atom sits on top of others, or stands over 1.2 Å above one and clearly further from the slab, so an upright one counts. Any other is called flat, and can be tilted, puckered or even three-dimensional. Either may be a saddle. This method missed our own marks against measurements. In r²SCAN+rVV10, dimers' binding on metals had a median error of 47% (0.09 eV; always guessing the measured median gives 34%), too strong in 6 of 14, with the right sign in 10 of 11 changes over 0.1 eV. Lone atoms' binding, nearly all on metals, had a median error of 26% (0.53 eV; always guessing the measured median gives 15%), too strong in 21 of 26, with the right sign in 48 of 62 changes over 0.1 eV. Whether the flat cluster of six is the lower gave the observed wetting in 50 of 59 pairs, and wrongly said 'wets' in 9 and 'does not wet' in 0, while guessing that metals alone are wetted gets 50. No nitride, silica or passivated face was among these. The search can miss a form's lowest cluster, and the slab, its mesh or a sheet's cell can be too small. A search of twice the effort from another seed, on 25 random pairs whose surface mostly stays intact, ended over 0.1 eV lower for 8 of 129 structures and as much higher for 1 (by at most 1.2 eV, or 11% of that one's binding against free atoms). It found 6 forms that the first hadn't, and missed 3. With a denser mesh (and a metal one layer thicker) or a wider sheet, the binding per atom of 12 clusters of four against free atoms moved by at most 0.09 eV (2%). Heaped less flat moved by at most 0.11 eV (10% of its mean size), but for one case whose new search missed the lowest heap, by 2.0 eV."], "members": [{"member": "2 atoms", "note": "Its own record lists doubts.", "r²SCAN+rVV10": 1.54, "RPBE": 1.42, "PBEsol": 1.72}, {"member": "3 atoms", "note": "Its own record lists doubts.", "r²SCAN+rVV10": 1.38, "RPBE": 1.14, "PBEsol": 1.57}, {"member": "4 atoms", "note": "Its own record lists doubts.", "r²SCAN+rVV10": 1.16, "RPBE": 1.01, "PBEsol": 1.34}, {"member": "5 atoms", "note": "Its flat form's atoms differ in height by 1.0 Å, so that form isn't a level layer. Its own record lists doubts.", "r²SCAN+rVV10": 1.12, "RPBE": 1.0, "PBEsol": 1.26}, {"member": "6 atoms", "note": "Its flat form's atoms differ in height by 1.0 Å, so that form isn't a level layer. Its own record lists doubts.", "r²SCAN+rVV10": 1.16, "RPBE": 1.01, "PBEsol": 1.31}], "agreement": {"margin": 0.04, "all methods": {"on_each_member's_sign": {"agree": 5, "disagree": 0}, "on_each_pair's_order": {"agree": 7, "disagree": 0, "too_close_to_tell": 3}}, "RPBE against r²SCAN+rVV10": {"on_each_member's_sign": {"agree": 5, "disagree": 0}, "on_each_pair's_order": {"agree": 7, "disagree": 0, "too_close_to_tell": 3}, "mean_difference": -0.156, "mean_absolute_difference_as_percent_of_the_mean_size": 12.3, "mean_absolute_difference_in_changes_between_members_as_percent_of_their_mean_size": 25.5}, "PBEsol against r²SCAN+rVV10": {"on_each_member's_sign": {"agree": 5, "disagree": 0}, "on_each_pair's_order": {"agree": 7, "disagree": 0, "too_close_to_tell": 3}, "mean_difference": 0.168, "mean_absolute_difference_as_percent_of_the_mean_size": 13.2, "mean_absolute_difference_in_changes_between_members_as_percent_of_their_mean_size": 12.3}}}]}